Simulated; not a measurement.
{"formula": "Fr2LiPd3F12", "space_group": "R-3m", "property": "effective masses", "method": {"name": "r²SCAN without spin–orbit coupling or phonons, as the bare bands' conductivity masses, averaged over each edge's carriers at 300 K", "program": "The DFT code and BoltzTraP2 26.3.1", "known_error": "We have no test on magnets, whose masses depend strongly on the functional."}, "notes": ["A carrier's mass is the harmonic mean over directions.", "The distance to the next band is the least at one k-point, among the states within 0.1 eV of the edge.", "The masses are averaged over magnetic domains.", "A density-of-states mass is that of one band with both spins which would hold as many carriers.", "Spin–orbit coupling on its heavy atoms can change the masses markedly.", "The moments are held in their order, which a real crystal may have lost at 300 K. Another order, even of nearly the same energy, can halve or double a heavy mass.", "Values are capped at 50 mₑ. A heavier mass is only rough, and the interpolation's noise can make it far too light.", "Coordinates of k are in the reciprocal axes of the conventional cell.", "The remaining notes are on the crystal's structure and ground state.", "Nearly all the compounds of Fr from which the hull is built are copies of like elements' compounds, so a missing competing phase is likelier than usual.", "r²SCAN can choose the wrong magnetic order, or give one to a crystal that really has none."], "caution": "Some of these results are doubtful; see the notes after them.", "structure": {"cell": {"a": 7.652, "c": 17.572}, "sites": [["Fr", "6c", 0, 0, 0.3687], ["Li", "3a", 0, 0, 0], ["Pd", "9d", 0.5, 0, 0.5], ["F", "18h", 0.131, 0.869, 0.194], ["F", "18h", 0.1291, 0.8709, 0.9388]], "relaxed_in": "r²SCAN", "starting_structure": "a guess, made by putting other elements into another crystal's structure, with its cell estimated from like compounds, by learned potentials and a fit to DFT's volumes"}, "values": {"electron_mass_mₑ": 2.2, "electron_masses_by_direction_mₑ": {"in the ab plane": 1.9, "along c": 3.4}, "electron_density_of_states_mass_mₑ": 1.9, "effective_density_of_conduction_states_at_300_K_per_cm3": 6.3e+19, "conduction_bottom_at": "Γ", "distance_to_the_next_conduction_band_of_its_spin_eV": 0.24, "distance_to_the_conduction_bottom_of_the_other_spin_eV": 0.03, "hole_mass_mₑ": 1.6, "hole_masses_by_direction_mₑ": {"in the ab plane": 1.1, "along c": "over 50"}, "hole_density_of_states_mass_mₑ": 2.1, "effective_density_of_valence_states_at_300_K_per_cm3": 7.6e+19, "valence_top_at": "zone-boundary point k = (0.5, 0, 0.5)", "distance_to_the_next_valence_band_of_its_spin_eV": 0.64, "distance_to_the_valence_top_of_the_other_spin_eV": 0.07}, "ground_state": {"method": "r²SCAN", "program": "dft", "energy_above_hull_meV_per_atom": 13, "magnetic_order": "ferrimagnetic", "kind_of_order_is_decided_in_this_method": false}, "notes_on_the_results": {"notes": ["Holes, whose edge lies at the zone-boundary point k = (0.5, 0, 0.5): 1.10 mₑ in the ab plane and 96 along c, with a harmonic mean of 1.65. Their density-of-states mass, that of one band with both spins which would hold as many carriers as all their valleys do, is 2.08 mₑ. At the edge's own wavevector, the next band of its spin lies 0.80 eV lower. Among the states within 0.1 eV of the edge, that vertical distance falls to about 0.64 eV. The other spin's edge lies about 0.07 eV lower.", "The gap of these bands, 0.53 eV, is well under HSE06's, 2.09, so their edges may be other states than the real ones, or have other shapes.", "The remaining notes are on the crystal's structure and ground state.", "The magnetic order is undecided, since the lowest states are too close to rank with confidence.", "The gap depends on the order: in r²SCAN and on the same k-points, another state, with opposed spins and no net moment, has a gap that is 0.15 eV wider.", "In its magnetic order, a distortion strains the crystal by up to 1.4% and shifts atoms by up to 0.06 Å, which is averaged out in the structure that is given.", "Without a U, the gap in r²SCAN of a compound with moments on an open d shell can be several times too narrow."]}, "run_times": {"this_property": ["r²SCAN single point with band energies, 5 runs (18 atoms, 6×6×6 k-mesh, spin-polarised): from 72 s (bands at 56 k-points) to 3.2 min (bands at 298 k-points) on 16 vCPUs, summing to 13 min.", "BoltzTraP2, band interpolation and Boltzmann transport (18 atoms, 7 bands, 572 irreducible k-points): 7 s on 4 vCPUs (Intel Xeon).", "Together these used 3.4 vCPU-hours."]}}